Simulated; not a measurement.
{"material": "Pbcn Mo₂C(010) on P4₂/mnm TiO₂(101)", "family": "metals on semiconductors and insulators", "design": {"substrate": "TiO2", "film": "Mo2C", "fit": 1}, "method": "One abrupt interface between two stoichiometric slabs in vacuum, at 0 K, with the film strained to the substrate. Indices are on the axes of each space group's standard setting. Each crystal was relaxed beforehand in r²SCAN+rVV10 in VASP. The learned potential PET-MAD ranked its faces and endings, and with D3 chose the arrangement, and but for magnetic metals and some other magnets set the film's thinning and inner displacements and each slab's far face, which DFT holds as they are. r²SCAN+rVV10 in our DFT code (PAW, 480 eV, dipole correction) relaxed up to 6 Å on each side of the interface, and the same atoms of each slab alone, for up to three pairs of endings. The values are those of the pair with the highest work of separation less the cost of its two cuts, which is the potential's less what the bare slabs gain in DFT. Band edges are those of the unstrained bulk crystals in HSE06, plus any spin–orbit shift from r²SCAN in VASP, lined up by the atoms' potentials in each slab's middle, and followed to the interface along any field there.", "check_against_measurements": {"summary": "The barriers were compared with published measurements on 249 pairs, whatever face was measured and with a pair's two barriers related by its measured gap, and were 0.45 eV off for electrons and 0.53 for holes (root mean square), with the largest misses on wide gaps. Their differences between two substrates under one metal beat predicting none, though for electrons only narrowly without the gaps of over 5 eV, but those between two metals on one substrate didn't: they were 0.44 eV off against 0.38, though 70% of those measured at 0.2 eV or more had the right sign. The works were compared with those of 62 pairs, mostly from liquid drops on ceramics or glass and then raised by 28% (the median by which the solid metals' calculated surface energies exceed their liquids' measured surface tensions), and were 0.76 J/m² too high on average, most of all on nitrides, SiC and diamond, and their differences were worse than predicting none (1.04 against 0.54 J/m²). The dipole is unchecked. Where two metals' barriers were calculated to differ by 0.65 eV or more, the measured difference was typically a third of that, so a ranking of metals is the calculation's, and may not hold in real contacts. The 25 electron barriers that were calculated at 0.6 eV or less, with 1.5 eV or more for holes, were 0.5 eV too low on average. About a fifth of the library was added after this comparison: most of its magnets, ordered alloys and semimetals, every crystal of over 24 atoms, and those with Pr, Nd or a noble gas. Eleven electron barriers with those metals, seven of them Cr's, were then 0.77 eV off, or 0.43 without Cr on BN, which was 2.2 eV too low. Three more were stopped unfinished.", "properties": {"electron barrier": {"bar": "missed, with an error in a change of substrate of 0.63 eV, against a bar of 0.40 and 1.31 for predicting no change", "least_change_taken_as_resolved": "0.65 eV"}, "hole barrier": {"bar": "missed, with an error in a change of substrate of 0.80 eV, against a bar of 0.40 and 1.71 for predicting no change", "least_change_taken_as_resolved": "0.8 eV"}}, "failed": {"a barrier's change between two metals on one substrate": "an error of 0.44 eV, against a bar of 0.40 and 0.38 for predicting no change", "work of separation": "an error in a change of 1.04 J/m², against a bar of 0.45 and 0.54 for predicting no change"}}, "known_limit": "Against measurements of liquid metals on crystals with a gap, this method's works of separation did worse than predicting no change. They are those of ideal, clean faces, and can be many times the measured ones, above all on diamond, SiC and nitrides.", "warnings": ["Nothing tests how far the two crystals would react in time, or whether this interface could be grown. Other faces, endings or oxygen contents can give very different values."], "substrate": {"formula": "TiO2", "space_group": "P4_2/mnm", "lattice_lengths_A": [4.587, 4.587, 2.957], "face": "(101)", "cells_in_the_ending": 1, "outer_planes_before_relaxing": "O₂, Ti₂ at 0.8 Å, O₂ at 1.5 Å, O₂ at 2.5 Å", "on_the_relaxed_bare_face": "each element's outermost atom lies at a depth of 0.0 Å for O and 0.8 Å for Ti", "hse06_gap_eV": 3.37, "r2scan_rvv10_gap_without_spin_orbit_coupling_eV": 2.21, "spin_orbit_coupling_included": false, "bare_ionisation_energy_eV": 7.54, "bare_electron_affinity_eV": 4.17}, "film": {"formula": "Mo2C", "space_group": "Pbcn", "lattice_lengths_A": [4.721, 6.046, 5.207], "face": "(010)", "cells_in_the_ending": 1, "outer_planes_before_relaxing": "Mo₂C, Mo₂C at 1.5 Å", "on_the_relaxed_bare_face": "each element's outermost atom lies at a depth of 0.0 Å for C and 0.3 Å for Mo", "note": "The lattice lengths are the unstrained crystal's, and the bare levels the strained film's.", "bare_work_function_eV": 4.22}, "fit": "1 cell of Mo₂C(010) on 1 of TiO₂(101), with [100] along [010], in 25.0 Å² and 72 atoms; the film is strained by +4.8% and −2.8% in the plane and −0.6% along its normal", "values": {"electron_barrier_eV": 0.73, "hole_barrier_eV": 2.64, "work_of_separation_J_per_m2": 2.8, "shortest_distance_across_A": 2.07, "interface_dipole_eV": -0.68}, "standard_errors": {"work_of_separation_J_per_m2": 0.03, "electron_barrier_eV": 0.01, "hole_barrier_eV": 0.01, "interface_dipole_eV": 0.13, "shortest_distance_across_A": 0.03}, "definitions": {"electron_barrier_eV": "The substrate's conduction edge less the Fermi level.", "hole_barrier_eV": "The Fermi level less the substrate's valence edge.", "work_of_separation_J_per_m2": "The energy to part the interface into two relaxed slabs, with the film still strained.", "shortest_distance_across_A": "The shortest distance between an atom of the substrate and one of the film.", "interface_dipole_eV": "How far joining raises the film's levels against the substrate's, from where a common vacuum level puts them.", "standard_errors": "Rough allowances for tied endings, a field in a slab, charge in r²SCAN's bands or a semimetal's gap on the k-mesh. They aren't statistical, and leave out the method's own error."}, "search": ["the learned potential PET-MAD, with D3's dispersion, relaxed 32 placings of 2 pairs of endings, and has a work of separation of 3.07 J/m² for this one", "TiO₂ ends, before relaxing and in one cell of its face, in O₂, Ti₂ at 0.8 Å, O₂ at 1.5 Å, O₂ at 2.5 Å", "Mo₂C ends, before relaxing and in one cell of its face, in Mo₂C, Mo₂C at 1.5 Å"], "other_endings": ["in the same DFT with Mo₂C ending in another arrangement of the same planes, which ranks 0.03 J/m² behind: electron barrier 0.75 eV, hole barrier 2.62 eV, dipole −0.42 eV and work of separation 2.86 J/m², with a bare work function of 4.50 eV for Mo₂C and Mo–O nearest across (its joined cell's furthest atom, of O, moved 0.29 Å)", "another pair of endings ties with the first, in this ranking or in the potential's alone, so its values could have come first"], "bonding": "shortest distance across 2.07 Å (Mo–O, the film's atom first); contacts within 1.17 times their covalent radii and 0.7 Å of both atoms' shortest: Mo–O 12.0 per nm² at 2.07–2.21 Å, C–Ti 4.0 per nm² at 2.17 Å", "structure": {"cell_A": [[4.587, 0.0, 0.0], [0.0, 5.458, 0.0], [0.0, 0.0, 44.8]], "symbols": "O O Ti Ti O O O O Ti Ti O O O O Ti Ti O O O O Ti Ti O O O O Ti Ti O O O O Ti Ti O O O O Ti Ti O O O O Ti Ti O O C Mo Mo Mo Mo C C Mo Mo Mo Mo C C Mo Mo Mo Mo C C Mo Mo Mo Mo C", "substrate_atoms": 48, "positions_from_the_learned_potential_A": [[1.33, 4.52, 7.02], [0.96, 1.8, 7.02], [0.23, 0.34, 7.83], [2.07, 3.07, 7.83], [3.2, 1.43, 8.47], [3.68, 4.16, 8.47], [1.37, 2.94, 9.5], [0.92, 0.21, 9.5], [4.48, 4.09, 10.18], [2.4, 1.36, 10.18], [3.21, 5.3, 10.97], [3.67, 2.57, 10.97], [1.4, 1.35, 11.94], [0.89, 4.08, 11.94], [0.0, 2.55, 12.7], [2.29, 5.28, 12.7], [3.19, 3.73, 13.46], [3.69, 1.0, 13.46], [1.4, 5.24, 14.43], [0.9, 2.51, 14.43], [0.0, 0.95, 15.19], [2.29, 3.68, 15.19], [3.19, 2.12, 15.95], [3.69, 4.85, 15.95], [1.4, 3.63, 16.92], [0.9, 0.91, 16.92], [0.0, 4.81, 17.68], [2.29, 2.08, 17.68], [3.19, 0.52, 18.43], [3.69, 3.25, 18.43], [1.4, 2.03, 19.41], [0.9, 4.76, 19.41], [0.0, 3.2, 20.16], [2.29, 0.48, 20.16], [3.21, 4.37, 20.95], [3.7, 1.66, 20.97], [1.42, 0.41, 21.94], [0.93, 3.15, 21.91], [4.54, 1.72, 22.68], [2.28, 4.33, 22.59], [3.22, 2.77, 23.48], [3.7, 0.06, 23.41], [1.39, 4.24, 24.37], [0.94, 1.55, 24.48], [0.02, 5.33, 24.95], [2.25, 2.71, 25.29], [3.35, 1.14, 26.03], [3.59, 4.02, 25.83], [3.68, 0.83, 37.78], [0.29, 4.68, 37.47], [2.47, 2.43, 37.48], [2.43, 5.34, 36.26], [0.33, 1.78, 36.26], [3.67, 3.56, 36.29], [1.38, 0.83, 34.69], [2.56, 2.65, 34.69], [0.2, 4.46, 34.69], [0.21, 1.78, 33.26], [2.56, 5.34, 33.26], [1.38, 3.56, 33.22], [3.67, 0.81, 31.72], [0.27, 4.52, 31.68], [2.5, 2.58, 31.71], [2.51, 5.37, 30.2], [0.26, 1.76, 30.28], [3.68, 3.56, 30.28], [1.34, 0.83, 28.66], [2.56, 2.6, 28.8], [0.21, 4.46, 28.72], [0.11, 1.88, 27.45], [2.56, 5.1, 27.32], [1.37, 3.44, 27.21]], "relaxed_positions_A": [[1.33, 4.52, 7.02], [0.96, 1.8, 7.02], [0.23, 0.34, 7.83], [2.07, 3.07, 7.83], [3.2, 1.43, 8.47], [3.68, 4.16, 8.47], [1.37, 2.94, 9.5], [0.92, 0.21, 9.5], [4.48, 4.09, 10.18], [2.4, 1.36, 10.18], [3.21, 5.3, 10.97], [3.67, 2.57, 10.97], [1.4, 1.35, 11.94], [0.89, 4.08, 11.94], [0.0, 2.55, 12.7], [2.29, 5.28, 12.7], [3.19, 3.73, 13.46], [3.69, 1.0, 13.46], [1.4, 5.24, 14.43], [0.9, 2.51, 14.43], [0.0, 0.95, 15.19], [2.29, 3.68, 15.19], [3.19, 2.12, 15.95], [3.69, 4.85, 15.95], [1.4, 3.63, 16.92], [0.9, 0.91, 16.92], [0.0, 4.81, 17.68], [2.29, 2.08, 17.68], [3.19, 0.52, 18.43], [3.69, 3.25, 18.43], [1.4, 2.03, 19.41], [0.9, 4.76, 19.41], [0.0, 3.2, 20.16], [2.29, 0.48, 20.16], [3.21, 4.38, 20.92], [3.7, 1.67, 20.92], [1.41, 0.42, 21.88], [0.92, 3.17, 21.88], [4.55, 1.71, 22.69], [2.29, 4.31, 22.61], [3.22, 2.81, 23.44], [3.67, 0.1, 23.39], [1.36, 4.26, 24.36], [0.95, 1.58, 24.37], [0.04, 5.39, 24.95], [2.21, 2.73, 25.34], [3.36, 1.19, 26.02], [3.54, 4.09, 25.77], [3.68, 0.74, 37.85], [0.28, 4.59, 37.55], [2.47, 2.34, 37.55], [2.43, 5.25, 36.34], [0.32, 1.69, 36.34], [3.67, 3.46, 36.37], [1.38, 0.74, 34.77], [2.56, 2.56, 34.77], [0.2, 4.37, 34.77], [0.21, 1.69, 33.33], [2.56, 5.25, 33.33], [1.38, 3.47, 33.3], [3.66, 0.73, 31.78], [0.26, 4.41, 31.76], [2.51, 2.52, 31.77], [2.48, 5.29, 30.27], [0.28, 1.66, 30.35], [3.69, 3.48, 30.31], [1.35, 0.75, 28.72], [2.55, 2.54, 28.84], [0.21, 4.38, 28.75], [0.12, 1.77, 27.49], [2.54, 5.05, 27.31], [1.32, 3.38, 27.22]], "largest_force_eV_per_A": 0.056}, "run_times": ["structure search with the learned potential PET-MAD and D3 (72 atoms): 173 s on 16 vCPUs (AMD EPYC).", "r²SCAN+rVV10 potentials and edges of a bulk crystal in our DFT code (6 atoms): 4 s on 16 vCPUs (AMD EPYC).", "HSE06 band edges of a bulk crystal in our DFT code (6 atoms): 6 s on 16 vCPUs (AMD EPYC).", "r²SCAN+rVV10 relaxation of a slab in our DFT code, 5 runs (24 to 72 atoms): 32 to 159 s each on 16 vCPUs (AMD EPYC, Intel Xeon).", "r²SCAN+rVV10 single point of a slab in our DFT code, 5 runs (24 to 72 atoms): 17 to 134 s each on 16 vCPUs (AMD EPYC, Intel Xeon)."]}